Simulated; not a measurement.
{"series": "Thermal ALD from MoH2Cp2 and (CH3)3CNH2", "what_changes": "the film or its face", "about": "These values are gathered from the members' own records, and the series may have further members that aren't given here. A pair of members is compared in the methods that have both. The methods disagree on it if two put it in opposite orders, each by more than any stated margin, and it's otherwise too close to tell if one is within that margin. Signs are counted likewise. A percentage is null where the mean size is within the margin. Agreement between methods doesn't show that they're right.", "quantities": [{"quantity": "the lowest temperature at which one dose of the precursor by itself leaves a C atom a nm² in broken ligands, in K", "methods_and_checks": ["Our own mean-field simulations of thermal ALD on one face of the film, every 25 °C from 50 to 650 °C, with rate constants from plane-wave DFT: rev-vdW-DF2's structures and vibrations, and each functional's single points. Doses are 10 Pa of the precursor for 2 s and 100 Pa of each co-reactant for 10 s. optB88-vdW is close kin to rev-vdW-DF2, and RPBE has no dispersion, which can give a molecule a false barrier to landing. The model has only the film's own surface and buries free carbon only where a quantity says so, so it can miss the decomposition that ends a real window. It assumes that by-products never return, so that an uphill cycle can run, that a dose of Si or B limits itself, and that just one layer of a compound film can react in a cycle, and mixes freely. It also assumes that H and a co-reactant's own species don't crowd the precursor's, though in DFT's layers they do. Many windows rest on that, so a note gives rev-vdW-DF2's value with shared crowding where it differs. Each cycle has its own list of steps, whose choice can change a carbon-bearing precursor's growth hundreds of times, and decide whether there is any. A full layer can jam, since a step's products need their whole size in it, which can give a false lack of growth. Growth can be very sensitive to those sizes: making one residue 7% smaller cut one cycle's a hundredfold, and giving fragments that differ only in H their own sizes, in place of one, moved some onsets by over 200 K, in several functionals alike. Growth counts as the film's where it's near its composition, the precursor doesn't go on depositing with its residues, and no one foreign solid stays favoured, with over one atom a nm² of its foreign elements on the face, through all the doses (in unlimited growth, the precursor's) of the last cycle, or of most of the last ones where they swing. One usually is after some dose, so a real film may be impure. Growth doesn't count as self-limited where a longer dose of the precursor, or of a co-reactant with Al or Zn, was found to raise the deposit steeply, to several layers. All four functionals put every checked deposition from a halide, a carbonyl or RuO4 too far uphill, by about half of its enthalpy's mean size, so a lack of growth, or etching, may be false even where they agree. This model missed our pass mark against published processes (70% of each outcome right, and temperatures within 50 K, better than guessing their median and 75% in order). So did an earlier version, whose cases guided its changes. It ran at its own doses, on flat faces, and is fitted to no case, but wasn't built blind to any. Growth counted, self-limited or not, at any temperature that the paper tried, unless one foreign solid stayed favoured. The figures are rev-vdW-DF2's. Its new cases are too few for a pass. Of 6 processes that grew the metal, it grew it in 3, but all of those are just old cases with one more dose. In 6 that grew an oxide or a nitride, it grew no metal, but nothing else either. For 7 precursors, its temperatures of decomposition were a mean 219 K from the published ones (42% of the absolute temperature; +162 K with its sign), or 120 K (23%; +40 K) if their carbon can become graphite, against 85 K for guessing their median. Many of the published ones are only upper bounds, and one is disputed. On the old cases, which are no test of the changes, it grew the metal in 19 of the 24 that did (RPBE in 4, and rev-vdW-DF2 in 2 if every adsorbate crowds every other), and wrongly in 3 of the 11 that didn't. It was off by 78 K (16%; +58 K) in 18 lowest reported temperatures of growth, against 47 K for guessing, and by 267 K (50%; +255 K) in 8 of decomposition, or 126 K (24%; +37 K) with graphite, against 86 K. Temperatures outside 50 to 650 °C count as those ends, and without graphite 9 of the 15 precursors didn't decompose below 650 °C. Most of the processes that grew the metal burn the ligands of Ru, Rh or Ir, and none confirms the model's growth from a chloride, or of a silicide or an aluminide. The model also missed our pass mark on published processes for Co, Cu, Ni, Pt, W and four nitrides, with no silicide or aluminide among them. They were listed beforehand, but the model was then changed after runs on closely related cycles, and a few weren't calculated. In rev-vdW-DF2 it grew the metal in 13 of 15 that did (7 if every adsorbate crowds every other, and 4 in RPBE), though two of those were only a Cu precursor's own decomposition. The count stayed at 13 until more of nitrogen's steps were added, which made it 14, but that came after these results had been seen, so the gain is no test. It grew the metal in just 2 of 12 more that had been set aside as poorer tests. It grew a conducting nitride in 2 of 10 that did, and only from 450 °C. Of 28 that gave an oxide, another nitride or nothing, it wrongly grew the conductor in 11 (4 with that crowding), and nothing in 14. With O₂ or O₃ as the only co-reactant, all 12 processes of Co, Cu, Ni and W really gave oxides, but it gave the metal in 7. It was off by a mean 122 K (23% of the absolute temperature; +89 K with its sign) in 11 lowest reported temperatures of growth, most of all on the nitrides, against 79 K for guessing their median. In 11 temperatures of decomposition, many only bounds and none on Cu or Ni, it was off by 264 K (51%; +264 K), or 135 K (26%; +84 K) with graphite, against 66 K. Those figures count as 650 °C the 2 that didn't grow below that, and the 7 that didn't decompose (1 with graphite)."], "members": [{"member": "Mo(110)", "note": "Perhaps lower in rev-vdW-DF2, r²SCAN+rVV10, optB88-vdW and RPBE. As the precursor lands, a ligand already lets go of much of its hold on the metal, so its binding includes that, and its first barriers aren't those of the whole molecule. Whether a search finds such a form is partly chance, and can make similar precursors' binding differ by over 2 eV. The precursor's carbon has no sink in the model's main runs, so any that stays shuts the face, and limits the growth by assumption. A lack of deposition by the precursor alone, or a window's upper end, is therefore no sign that it's stable. In the other limit, if its carbon can also become graphite with no barrier, which may be too easy, the precursor alone first goes on depositing at 75 °C in rev-vdW-DF2. Only bare C atoms and chains become graphite, so any other fragments can jam the face, and delay that by over 100 K.", "rev-vdW-DF2": 323.0, "r²SCAN+rVV10": 323.0, "optB88-vdW": 323.0, "RPBE": 323.0}, {"member": "β-Mo₂N(001)", "note": "Perhaps lower in rev-vdW-DF2, r²SCAN+rVV10, optB88-vdW and RPBE. On a nitride the model has only some of the states through which a real cycle may run, and the metal has to lose its halogens and organic ligands before it joins the film. That can decide the outcome, so a lack of growth may be false. As the precursor lands, a ligand already lets go of much of its hold on the metal, so its binding includes that, and its first barriers aren't those of the whole molecule. Whether a search finds such a form is partly chance, and can make similar precursors' binding differ by over 2 eV. The precursor's carbon has no sink in the model's main runs, so any that stays shuts the face, and limits the growth by assumption. A lack of deposition by the precursor alone, or a window's upper end, is therefore no sign that it's stable. In the other limit, if its carbon can also become graphite with no barrier, which may be too easy, the precursor alone first goes on depositing at 300 °C in rev-vdW-DF2. Only bare C atoms and chains become graphite, so any other fragments can jam the face, and delay that by over 100 K.", "rev-vdW-DF2": 323.0, "r²SCAN+rVV10": 323.0, "optB88-vdW": 323.0, "RPBE": 323.0}], "agreement": {"margin": 25.0, "all methods but RPBE": {"on_each_member's_sign": {"agree": 2, "disagree": 0}, "on_each_pair's_order": {"agree": 0, "disagree": 0, "too_close_to_tell": 1}}, "all methods": {"on_each_member's_sign": {"agree": 2, "disagree": 0}, "on_each_pair's_order": {"agree": 0, "disagree": 0, "too_close_to_tell": 1}}, "r²SCAN+rVV10 against rev-vdW-DF2": {"on_each_member's_sign": {"agree": 2, "disagree": 0}, "on_each_pair's_order": {"agree": 0, "disagree": 0, "too_close_to_tell": 1}, "mean_difference": 0.0, "mean_absolute_difference_as_percent_of_the_mean_size": 0.0, "mean_absolute_difference_in_changes_between_members_as_percent_of_their_mean_size": null}, "optB88-vdW against rev-vdW-DF2": {"on_each_member's_sign": {"agree": 2, "disagree": 0}, "on_each_pair's_order": {"agree": 0, "disagree": 0, "too_close_to_tell": 1}, "mean_difference": 0.0, "mean_absolute_difference_as_percent_of_the_mean_size": 0.0, "mean_absolute_difference_in_changes_between_members_as_percent_of_their_mean_size": null}, "RPBE against rev-vdW-DF2": {"on_each_member's_sign": {"agree": 2, "disagree": 0}, "on_each_pair's_order": {"agree": 0, "disagree": 0, "too_close_to_tell": 1}, "mean_difference": 0.0, "mean_absolute_difference_as_percent_of_the_mean_size": 0.0, "mean_absolute_difference_in_changes_between_members_as_percent_of_their_mean_size": null}}}, {"quantity": "the lowest temperature at which the precursor by itself goes on depositing if its carbon can also become graphite with no barrier, in K", "methods_and_checks": ["Our own mean-field simulations of thermal ALD on one face of the film, every 25 °C from 50 to 650 °C, with rate constants from plane-wave DFT: rev-vdW-DF2's structures and vibrations, and each functional's single points. Doses are 10 Pa of the precursor for 2 s and 100 Pa of each co-reactant for 10 s. optB88-vdW is close kin to rev-vdW-DF2, and RPBE has no dispersion, which can give a molecule a false barrier to landing. The model has only the film's own surface and buries free carbon only where a quantity says so, so it can miss the decomposition that ends a real window. It assumes that by-products never return, so that an uphill cycle can run, that a dose of Si or B limits itself, and that just one layer of a compound film can react in a cycle, and mixes freely. It also assumes that H and a co-reactant's own species don't crowd the precursor's, though in DFT's layers they do. Many windows rest on that, so a note gives rev-vdW-DF2's value with shared crowding where it differs. Each cycle has its own list of steps, whose choice can change a carbon-bearing precursor's growth hundreds of times, and decide whether there is any. A full layer can jam, since a step's products need their whole size in it, which can give a false lack of growth. Growth can be very sensitive to those sizes: making one residue 7% smaller cut one cycle's a hundredfold, and giving fragments that differ only in H their own sizes, in place of one, moved some onsets by over 200 K, in several functionals alike. Growth counts as the film's where it's near its composition, the precursor doesn't go on depositing with its residues, and no one foreign solid stays favoured, with over one atom a nm² of its foreign elements on the face, through all the doses (in unlimited growth, the precursor's) of the last cycle, or of most of the last ones where they swing. One usually is after some dose, so a real film may be impure. Growth doesn't count as self-limited where a longer dose of the precursor, or of a co-reactant with Al or Zn, was found to raise the deposit steeply, to several layers. All four functionals put every checked deposition from a halide, a carbonyl or RuO4 too far uphill, by about half of its enthalpy's mean size, so a lack of growth, or etching, may be false even where they agree. This model missed our pass mark against published processes (70% of each outcome right, and temperatures within 50 K, better than guessing their median and 75% in order). So did an earlier version, whose cases guided its changes. It ran at its own doses, on flat faces, and is fitted to no case, but wasn't built blind to any. Growth counted, self-limited or not, at any temperature that the paper tried, unless one foreign solid stayed favoured. The figures are rev-vdW-DF2's. Its new cases are too few for a pass. Of 6 processes that grew the metal, it grew it in 3, but all of those are just old cases with one more dose. In 6 that grew an oxide or a nitride, it grew no metal, but nothing else either. For 7 precursors, its temperatures of decomposition were a mean 219 K from the published ones (42% of the absolute temperature; +162 K with its sign), or 120 K (23%; +40 K) if their carbon can become graphite, against 85 K for guessing their median. Many of the published ones are only upper bounds, and one is disputed. On the old cases, which are no test of the changes, it grew the metal in 19 of the 24 that did (RPBE in 4, and rev-vdW-DF2 in 2 if every adsorbate crowds every other), and wrongly in 3 of the 11 that didn't. It was off by 78 K (16%; +58 K) in 18 lowest reported temperatures of growth, against 47 K for guessing, and by 267 K (50%; +255 K) in 8 of decomposition, or 126 K (24%; +37 K) with graphite, against 86 K. Temperatures outside 50 to 650 °C count as those ends, and without graphite 9 of the 15 precursors didn't decompose below 650 °C. Most of the processes that grew the metal burn the ligands of Ru, Rh or Ir, and none confirms the model's growth from a chloride, or of a silicide or an aluminide. The model also missed our pass mark on published processes for Co, Cu, Ni, Pt, W and four nitrides, with no silicide or aluminide among them. They were listed beforehand, but the model was then changed after runs on closely related cycles, and a few weren't calculated. In rev-vdW-DF2 it grew the metal in 13 of 15 that did (7 if every adsorbate crowds every other, and 4 in RPBE), though two of those were only a Cu precursor's own decomposition. The count stayed at 13 until more of nitrogen's steps were added, which made it 14, but that came after these results had been seen, so the gain is no test. It grew the metal in just 2 of 12 more that had been set aside as poorer tests. It grew a conducting nitride in 2 of 10 that did, and only from 450 °C. Of 28 that gave an oxide, another nitride or nothing, it wrongly grew the conductor in 11 (4 with that crowding), and nothing in 14. With O₂ or O₃ as the only co-reactant, all 12 processes of Co, Cu, Ni and W really gave oxides, but it gave the metal in 7. It was off by a mean 122 K (23% of the absolute temperature; +89 K with its sign) in 11 lowest reported temperatures of growth, most of all on the nitrides, against 79 K for guessing their median. In 11 temperatures of decomposition, many only bounds and none on Cu or Ni, it was off by 264 K (51%; +264 K), or 135 K (26%; +84 K) with graphite, against 66 K. Those figures count as 650 °C the 2 that didn't grow below that, and the 7 that didn't decompose (1 with graphite)."], "members": [{"member": "Mo(110)", "note": "With shared crowding, 473 K. As the precursor lands, a ligand already lets go of much of its hold on the metal, so its binding includes that, and its first barriers aren't those of the whole molecule. Whether a search finds such a form is partly chance, and can make similar precursors' binding differ by over 2 eV. The precursor's carbon has no sink in the model's main runs, so any that stays shuts the face, and limits the growth by assumption. A lack of deposition by the precursor alone, or a window's upper end, is therefore no sign that it's stable. In the other limit, if its carbon can also become graphite with no barrier, which may be too easy, the precursor alone first goes on depositing at 75 °C in rev-vdW-DF2. Only bare C atoms and chains become graphite, so any other fragments can jam the face, and delay that by over 100 K.", "rev-vdW-DF2": 348.0, "r²SCAN+rVV10": 373.0, "optB88-vdW": 448.0, "RPBE": 373.0}, {"member": "β-Mo₂N(001)", "note": "On a nitride the model has only some of the states through which a real cycle may run, and the metal has to lose its halogens and organic ligands before it joins the film. That can decide the outcome, so a lack of growth may be false. As the precursor lands, a ligand already lets go of much of its hold on the metal, so its binding includes that, and its first barriers aren't those of the whole molecule. Whether a search finds such a form is partly chance, and can make similar precursors' binding differ by over 2 eV. The precursor's carbon has no sink in the model's main runs, so any that stays shuts the face, and limits the growth by assumption. A lack of deposition by the precursor alone, or a window's upper end, is therefore no sign that it's stable. In the other limit, if its carbon can also become graphite with no barrier, which may be too easy, the precursor alone first goes on depositing at 300 °C in rev-vdW-DF2. Only bare C atoms and chains become graphite, so any other fragments can jam the face, and delay that by over 100 K.", "rev-vdW-DF2": 573.0, "r²SCAN+rVV10": 573.0, "optB88-vdW": 573.0, "RPBE": 548.0}], "agreement": {"margin": 25.0, "all methods but RPBE": {"on_each_member's_sign": {"agree": 2, "disagree": 0}, "on_each_pair's_order": {"agree": 1, "disagree": 0}}, "all methods": {"on_each_member's_sign": {"agree": 2, "disagree": 0}, "on_each_pair's_order": {"agree": 1, "disagree": 0}}, "r²SCAN+rVV10 against rev-vdW-DF2": {"on_each_member's_sign": {"agree": 2, "disagree": 0}, "on_each_pair's_order": {"agree": 1, "disagree": 0}, "mean_difference": 12.5, "mean_absolute_difference_as_percent_of_the_mean_size": 2.7, "mean_absolute_difference_in_changes_between_members_as_percent_of_their_mean_size": 11.1}, "optB88-vdW against rev-vdW-DF2": {"on_each_member's_sign": {"agree": 2, "disagree": 0}, "on_each_pair's_order": {"agree": 1, "disagree": 0}, "mean_difference": 50.0, "mean_absolute_difference_as_percent_of_the_mean_size": 10.9, "mean_absolute_difference_in_changes_between_members_as_percent_of_their_mean_size": 44.4}, "RPBE against rev-vdW-DF2": {"on_each_member's_sign": {"agree": 2, "disagree": 0}, "on_each_pair's_order": {"agree": 1, "disagree": 0}, "mean_difference": 0.0, "mean_absolute_difference_as_percent_of_the_mean_size": 5.4, "mean_absolute_difference_in_changes_between_members_as_percent_of_their_mean_size": 22.2}}}, {"quantity": "the width of the film's window of self-limited growth up to 400 °C, in K (25 for each temperature in it)", "methods_and_checks": ["Our own mean-field simulations of thermal ALD on one face of the film, every 25 °C from 50 to 650 °C, with rate constants from plane-wave DFT: rev-vdW-DF2's structures and vibrations, and each functional's single points. Doses are 10 Pa of the precursor for 2 s and 100 Pa of each co-reactant for 10 s. optB88-vdW is close kin to rev-vdW-DF2, and RPBE has no dispersion, which can give a molecule a false barrier to landing. The model has only the film's own surface and buries free carbon only where a quantity says so, so it can miss the decomposition that ends a real window. It assumes that by-products never return, so that an uphill cycle can run, that a dose of Si or B limits itself, and that just one layer of a compound film can react in a cycle, and mixes freely. It also assumes that H and a co-reactant's own species don't crowd the precursor's, though in DFT's layers they do. Many windows rest on that, so a note gives rev-vdW-DF2's value with shared crowding where it differs. Each cycle has its own list of steps, whose choice can change a carbon-bearing precursor's growth hundreds of times, and decide whether there is any. A full layer can jam, since a step's products need their whole size in it, which can give a false lack of growth. Growth can be very sensitive to those sizes: making one residue 7% smaller cut one cycle's a hundredfold, and giving fragments that differ only in H their own sizes, in place of one, moved some onsets by over 200 K, in several functionals alike. Growth counts as the film's where it's near its composition, the precursor doesn't go on depositing with its residues, and no one foreign solid stays favoured, with over one atom a nm² of its foreign elements on the face, through all the doses (in unlimited growth, the precursor's) of the last cycle, or of most of the last ones where they swing. One usually is after some dose, so a real film may be impure. Growth doesn't count as self-limited where a longer dose of the precursor, or of a co-reactant with Al or Zn, was found to raise the deposit steeply, to several layers. All four functionals put every checked deposition from a halide, a carbonyl or RuO4 too far uphill, by about half of its enthalpy's mean size, so a lack of growth, or etching, may be false even where they agree. This model missed our pass mark against published processes (70% of each outcome right, and temperatures within 50 K, better than guessing their median and 75% in order). So did an earlier version, whose cases guided its changes. It ran at its own doses, on flat faces, and is fitted to no case, but wasn't built blind to any. Growth counted, self-limited or not, at any temperature that the paper tried, unless one foreign solid stayed favoured. The figures are rev-vdW-DF2's. Its new cases are too few for a pass. Of 6 processes that grew the metal, it grew it in 3, but all of those are just old cases with one more dose. In 6 that grew an oxide or a nitride, it grew no metal, but nothing else either. For 7 precursors, its temperatures of decomposition were a mean 219 K from the published ones (42% of the absolute temperature; +162 K with its sign), or 120 K (23%; +40 K) if their carbon can become graphite, against 85 K for guessing their median. Many of the published ones are only upper bounds, and one is disputed. On the old cases, which are no test of the changes, it grew the metal in 19 of the 24 that did (RPBE in 4, and rev-vdW-DF2 in 2 if every adsorbate crowds every other), and wrongly in 3 of the 11 that didn't. It was off by 78 K (16%; +58 K) in 18 lowest reported temperatures of growth, against 47 K for guessing, and by 267 K (50%; +255 K) in 8 of decomposition, or 126 K (24%; +37 K) with graphite, against 86 K. Temperatures outside 50 to 650 °C count as those ends, and without graphite 9 of the 15 precursors didn't decompose below 650 °C. Most of the processes that grew the metal burn the ligands of Ru, Rh or Ir, and none confirms the model's growth from a chloride, or of a silicide or an aluminide. The model also missed our pass mark on published processes for Co, Cu, Ni, Pt, W and four nitrides, with no silicide or aluminide among them. They were listed beforehand, but the model was then changed after runs on closely related cycles, and a few weren't calculated. In rev-vdW-DF2 it grew the metal in 13 of 15 that did (7 if every adsorbate crowds every other, and 4 in RPBE), though two of those were only a Cu precursor's own decomposition. The count stayed at 13 until more of nitrogen's steps were added, which made it 14, but that came after these results had been seen, so the gain is no test. It grew the metal in just 2 of 12 more that had been set aside as poorer tests. It grew a conducting nitride in 2 of 10 that did, and only from 450 °C. Of 28 that gave an oxide, another nitride or nothing, it wrongly grew the conductor in 11 (4 with that crowding), and nothing in 14. With O₂ or O₃ as the only co-reactant, all 12 processes of Co, Cu, Ni and W really gave oxides, but it gave the metal in 7. It was off by a mean 122 K (23% of the absolute temperature; +89 K with its sign) in 11 lowest reported temperatures of growth, most of all on the nitrides, against 79 K for guessing their median. In 11 temperatures of decomposition, many only bounds and none on Cu or Ni, it was off by 264 K (51%; +264 K), or 135 K (26%; +84 K) with graphite, against 66 K. Those figures count as 650 °C the 2 that didn't grow below that, and the 7 that didn't decompose (1 with graphite)."], "members": [{"member": "Mo(110)", "note": "As the precursor lands, a ligand already lets go of much of its hold on the metal, so its binding includes that, and its first barriers aren't those of the whole molecule. Whether a search finds such a form is partly chance, and can make similar precursors' binding differ by over 2 eV. The precursor's carbon has no sink in the model's main runs, so any that stays shuts the face, and limits the growth by assumption. A lack of deposition by the precursor alone, or a window's upper end, is therefore no sign that it's stable. In the other limit, if its carbon can also become graphite with no barrier, which may be too easy, the precursor alone first goes on depositing at 75 °C in rev-vdW-DF2. Only bare C atoms and chains become graphite, so any other fragments can jam the face, and delay that by over 100 K.", "rev-vdW-DF2": 0.0, "r²SCAN+rVV10": 0.0, "optB88-vdW": 0.0, "RPBE": 0.0}, {"member": "β-Mo₂N(001)", "note": "On a nitride the model has only some of the states through which a real cycle may run, and the metal has to lose its halogens and organic ligands before it joins the film. That can decide the outcome, so a lack of growth may be false. As the precursor lands, a ligand already lets go of much of its hold on the metal, so its binding includes that, and its first barriers aren't those of the whole molecule. Whether a search finds such a form is partly chance, and can make similar precursors' binding differ by over 2 eV. The precursor's carbon has no sink in the model's main runs, so any that stays shuts the face, and limits the growth by assumption. A lack of deposition by the precursor alone, or a window's upper end, is therefore no sign that it's stable. In the other limit, if its carbon can also become graphite with no barrier, which may be too easy, the precursor alone first goes on depositing at 300 °C in rev-vdW-DF2. Only bare C atoms and chains become graphite, so any other fragments can jam the face, and delay that by over 100 K.", "rev-vdW-DF2": 0.0, "r²SCAN+rVV10": 0.0, "optB88-vdW": 0.0, "RPBE": 0.0}], "agreement": {"margin": 25.0, "all methods but RPBE": {"on_each_member's_sign": {"agree": 0, "disagree": 0, "too_close_to_tell": 2}, "on_each_pair's_order": {"agree": 0, "disagree": 0, "too_close_to_tell": 1}}, "all methods": {"on_each_member's_sign": {"agree": 0, "disagree": 0, "too_close_to_tell": 2}, "on_each_pair's_order": {"agree": 0, "disagree": 0, "too_close_to_tell": 1}}, "r²SCAN+rVV10 against rev-vdW-DF2": {"on_each_member's_sign": {"agree": 0, "disagree": 0, "too_close_to_tell": 2}, "on_each_pair's_order": {"agree": 0, "disagree": 0, "too_close_to_tell": 1}, "mean_difference": 0.0, "mean_absolute_difference_as_percent_of_the_mean_size": null, "mean_absolute_difference_in_changes_between_members_as_percent_of_their_mean_size": null}, "optB88-vdW against rev-vdW-DF2": {"on_each_member's_sign": {"agree": 0, "disagree": 0, "too_close_to_tell": 2}, "on_each_pair's_order": {"agree": 0, "disagree": 0, "too_close_to_tell": 1}, "mean_difference": 0.0, "mean_absolute_difference_as_percent_of_the_mean_size": null, "mean_absolute_difference_in_changes_between_members_as_percent_of_their_mean_size": null}, "RPBE against rev-vdW-DF2": {"on_each_member's_sign": {"agree": 0, "disagree": 0, "too_close_to_tell": 2}, "on_each_pair's_order": {"agree": 0, "disagree": 0, "too_close_to_tell": 1}, "mean_difference": 0.0, "mean_absolute_difference_as_percent_of_the_mean_size": null, "mean_absolute_difference_in_changes_between_members_as_percent_of_their_mean_size": null}}}]}